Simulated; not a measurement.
{"property": "structure and energy of a dislocation's core", "host": "ZnSe", "host_structure": "zinc-blende", "dislocation": "30° Shockley partial", "burgers_vector": "1/6⟨112⟩, 2.31 Å long", "line": "⟨110⟩", "glide_plane": "{111}", "form": "Se core: shuffle set, without the glide set's core column; Zn core: another bonding, which relaxed from the start 'shuffle set, without the glide set's core column'", "series": "The 30° Shockley partial by host and by form, and the dislocations of ZnSe.", "cell": "A periodic cell of 284 atoms, 8.0 Å long along the line, has two straight dislocations of opposite sign, joined by a ribbon of intrinsic stacking fault. Each lies 18 Å from the nearest other, and the cell was strained to cancel its mean stress, except along the line. The two cores are chemically unlike, and can carry opposite charges, which shifts each one's electrostatic potential.", "method": "Plane-wave PAW DFT, at 0 K, with no vibrations or spin–orbit coupling. Every run has a cutoff of 330 eV (the middle of its fade, and below the program's default for many elements), with the DFT code's larger frozen core for Se, and Gaussian smearing of 0.01 eV. r²SCAN relaxed the structures, at its own lattice. The values in HSE06 and a dielectric-dependent r²SCAN hybrid (15.6% exact exchange, which is 1/ε∞ in r²SCAN) are single points on those. Each supercell's energy follows the DFT code's search for lower electronic states, magnetic ones included. Forces are under 0.005 eV/Å on a 1×1×2 k-mesh that is shifted by a quarter step. The final energies and bands are on Γ-centred meshes, of 1×1×6 in r²SCAN, and 1×1×4 in HSE06 and the dielectric-dependent r²SCAN hybrid.", "search": "Classical potentials, fitted to other crystals of this sort or to this one, relaxed 693 starts from elasticity, some after heating. DFT relaxed 3 of their low or well-known forms. The learned potential PET-MAD then relaxed 320 random leaps from the lowest, and DFT relaxed 2 of its other forms. Only neutral, stoichiometric cells of this period were tried.", "definition": "Energies are for each Å of one dislocation, as the mean of the two. The excess is over the same atoms in the perfect crystal, and depends on this cell. The core's energy is that less the array's anisotropic elastic energy and the fault's, such that a lone dipole of width d along x has 2 E_core + 2 K ln(d/b) + γd. So it depends on the choice of b as the core's radius. The excess volume is the cell's over the crystal's for the same atoms, at the crystal's length along the line. It includes the change that would cancel the relaxation's leftover stress, by linear elasticity. Forms are compared by the core's energy, with r²SCAN's elastic and fault energies in every method.", "known_errors": "This kind of calculation missed its check against measurements. Only 4 of 11 HSE06 level depths were within a factor of 1.5 (median error 61%), and those of partials in CdTe, ZnSe and GaN, which charge each other in these cells, were 680–850% too deep. r²SCAN matched 9 of 11 imaged forms, no better than guessing, missing AlN's edge and GaN's mixed core. Two spacings in CdTe were 1% and 11% too wide. Energies and bond lengths are unchecked. For the lowest forms of 12 partials and Lomer dislocations, a cell with 1.8 times the atoms changed the core's energy by 0.005 eV/Å (2%) on average, and the array's HSE06 gap by 0.05 eV (5%). Split and metallic cores can change several times as much. In 19 random cases, twice as many leaps from another seed found a lower form twice, by up to 0.015 eV/Å (4%), and once missed the first search's, by 0.07 eV/Å (12%). In 58 tests of r²SCAN, PBEsol and RPBE on small cells, these settings gave forces within 0.5% of those at 600 eV with the default cores.", "doubts": ["Some of these results are doubtful; see the notes after them."], "excess_energy_eV_per_ang": {"r²SCAN": 0.63, "HSE06": 0.654, "dielectric-dependent r²SCAN hybrid": 0.679}, "in_r²SCAN": {"core_energy_eV_per_ang": 0.467, "elastic_energy_eV_per_ang": 0.149, "prefactor_K_eV_per_ang": 0.084, "fault_energy_mJ_per_m2": 19, "excess_volume_ang3_per_ang": 3.1, "crystal": {"lattice_ang": {"a": 5.667}, "stiffness_GPa": {"C11": 90, "C12": 53, "C44": 41}}}, "forms": {"energy_over_r²SCAN's_lowest_form_eV_per_ang": {"Zn core: glide set, unreconstructed; Se core: a bonding that the learned potential proposed": {"r²SCAN": 0.0, "HSE06": 0.0, "dielectric-dependent r²SCAN hybrid": 0.0}, "glide set, unreconstructed": {"r²SCAN": 0.002, "HSE06": 0.001, "dielectric-dependent r²SCAN hybrid": 0.001}, "Se core: shuffle set, without the glide set's core column; Zn core: another bonding, which relaxed from the start 'shuffle set, without the glide set's core column'": {"r²SCAN": 0.32, "HSE06": 0.355, "dielectric-dependent r²SCAN hybrid": 0.362}}, "agreement": "No method puts another form more than 0.005 eV/Å below r²SCAN's lowest.", "starts_that_gave_no_form_of_their_own": {"glide set, with its core atoms paired along the line": "It became like the form: glide set, unreconstructed."}}, "Kohn_Sham_levels": {"about": "In eV above the perfect crystal's valence edge, as the potential at the atoms farthest from the cores places it, and at the mesh's k-points. They include the shifts from the array's strain and its fault. Where has_gap is false, bands overlap or are partly filled. bands has up to four filled and four empty ones that reach into the gap (in a magnetic cell each is one spin's), each as its lowest and highest level, its filling, and at its end nearest mid-gap its shares within 2.3 bonds of the Se core and the Zn core (where an even spread gives 0.11).", "r²SCAN": {"crystal's_gap": 1.88, "highest_filled_level": 0.42, "lowest_empty_level": 0.46, "has_gap": true, "sum_of_the_moments'_sizes_muB": 1.83}, "HSE06": {"crystal's_gap": 2.42, "highest_filled_level": 0.56, "lowest_empty_level": 0.72, "has_gap": true, "sum_of_the_moments'_sizes_muB": 1.87, "bands": [[-0.12, 0.31, 1.0, 0.91, 0.0], [0.32, 0.51, 1.0, 0.89, 0.0], [0.36, 0.4, 1.0, 0.8, 0.0], [0.53, 0.56, 1.0, 0.86, 0.0], [0.72, 0.74, 0.0, 0.83, 0.0], [0.77, 0.8, 0.0, 0.89, 0.0]]}, "dielectric-dependent r²SCAN hybrid": {"crystal's_gap": 2.83, "highest_filled_level": 0.56, "lowest_empty_level": 1.02, "has_gap": true, "sum_of_the_moments'_sizes_muB": 1.86}}, "structure_in_r²SCAN": {"about": "z is along the line, and y normal to {111}. The atoms nearest to a core are given as element, x, y and z in Å from its middle, and Löwdin charge in e (less the cell's mean). Atoms count as bonded within 1.2 times the crystal's bond, and like ones that share no unlike neighbour within 1.22 times their covalent radii's sum and 1.4 bonds (1.5 if both lack a neighbour). A core is named after the element of most of its oddly bonded atoms.", "cell_ang": [[21.33, -19.57, 1.04], [20.17, 19.57, -1.21], [0.0, 0.0, 8.01]], "Se core": {"period_ang": 4.01, "in_8.01_ang_of_line": {"rings_of_3_4_5_or_7_atoms": {}, "atoms_without_their_four_usual_neighbours": {"Se bonded to 3 Zn": 6}}, "shortest_and_longest_bonds_ang": {"Zn–Se": [2.4, 2.52]}, "least_and_greatest_bond_angle_deg": [100, 119], "least_and_greatest_Voronoi_volume_percent_over_the_crystal's": [-3.6, 23.1], "atoms": ["Se -1.79 -0.87 6.15 -1.01", "Se -1.79 -0.87 2.14 -1.01", "Se 1.94 -0.89 1.03 -1.01", "Se 1.94 -0.89 5.04 -1.01", "Se 0.05 2.19 1.59 -1.00", "Se 0.06 2.19 5.60 -1.00", "Zn -2.98 -0.20 4.13 1.15", "Zn -2.98 -0.21 0.12 1.15", "Zn 3.13 -0.20 7.06 1.16", "Zn 3.13 -0.20 3.05 1.16", "Zn -0.98 3.03 7.62 1.16", "Zn -0.98 3.04 3.61 1.16", "Zn -1.64 -3.27 6.37 1.15", "Zn -1.64 -3.27 2.36 1.15", "Zn 1.88 -3.29 4.76 1.15", "Zn 1.88 -3.29 0.75 1.15", "Zn 2.28 3.07 1.38 1.16", "Zn 2.28 3.07 5.39 1.16", "Se -3.30 2.25 3.83 -1.16", "Se -3.31 2.25 7.84 -1.16", "Se 3.44 2.26 7.37 -1.16", "Se 3.44 2.26 3.36 -1.16", "Se -0.45 -4.14 4.41 -1.15", "Se -0.45 -4.14 0.40 -1.15"]}, "Zn core": {"period_ang": 8.01, "in_8.01_ang_of_line": {"rings_of_3_4_5_or_7_atoms": {"3": 1, "5": 5, "7": 1}, "atoms_without_their_four_usual_neighbours": {"Zn bonded to 3 Se": 3, "Zn bonded to 3 Se and 2 Zn": 3}}, "shortest_and_longest_bonds_ang": {"Zn–Se": [2.36, 2.65], "Zn–Zn": [2.74, 2.82]}, "least_and_greatest_bond_angle_deg": [59, 158], "least_and_greatest_Voronoi_volume_percent_over_the_crystal's": [-3.0, 30.1], "atoms": ["Zn 1.15 0.81 0.09 0.88", "Zn -0.29 -1.54 0.49 0.90", "Zn -1.59 0.85 0.73 0.89", "Zn 2.27 1.21 3.95 1.10", "Zn -0.19 -2.72 4.50 1.11", "Se 2.78 0.27 6.08 -1.15", "Se 2.90 0.23 1.89 -1.17", "Zn -2.66 1.22 4.86 1.11", "Se 0.84 -2.87 2.37 -1.16", "Se 0.86 -2.88 6.61 -1.15", "Se -3.17 0.26 2.74 -1.16", "Se -3.29 0.24 6.92 -1.17", "Se 1.50 3.30 7.60 -1.14", "Se -2.38 -2.92 0.68 -1.16", "Se 1.55 3.47 3.57 -1.16", "Zn 3.16 -2.16 6.20 1.16", "Se -1.90 3.35 1.18 -1.15", "Zn 3.19 -2.18 2.25 1.16", "Se -2.53 -3.04 4.68 -1.16", "Se -1.95 3.49 5.19 -1.16", "Zn -3.58 -2.17 2.67 1.16", "Zn -3.60 -2.20 6.74 1.16", "Zn 0.42 4.25 5.58 1.15", "Zn 0.35 4.31 1.46 1.15"]}}, "notes_on_the_results": {"doubts": ["In r²SCAN this cell has little or no gap, so its energy and structure may depend on the few k-points along the line, and a hybrid's gap or moments there can be false."]}, "run_times": ["r²SCAN relaxations of a clean dipole's atoms and cell, in the DFT code, 3 runs (284 to 288 atoms): 775 to 7,348 s each on 16 vCPUs (AMD EPYC).", "r²SCAN single point of a clean dipole, with a search for lower electronic states, in the DFT code (284 atoms): 83 s on one H200.", "HSE06 single point of a clean dipole, with a search for lower electronic states, in the DFT code (284 atoms): 77 s on one H200.", "dielectric-dependent r²SCAN hybrid single point of a clean dipole, with a search for lower electronic states, in the DFT code (284 atoms): 136 s on one H200.", "r²SCAN relaxations of the stacking fault alone, in the DFT code (12 atoms): 72 s on 8 vCPUs (AMD EPYC).", "a search for other forms of the cores, with the learned potential PET-MAD, 2 runs (284 to 288 atoms): 508 to 606 s each on 16 vCPUs (AMD EPYC).", "r²SCAN single point of the perfect supercell, with a search for lower electronic states, in the DFT code (288 atoms): 22 s on one H200.", "HSE06 single point of the perfect supercell, with a search for lower electronic states, in the DFT code (288 atoms): 31 s on one H100.", "dielectric-dependent r²SCAN hybrid single point of the perfect supercell, with a search for lower electronic states, in the DFT code (288 atoms): 44 s on one H200."]}